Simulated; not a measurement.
{"what": "One Ar atom of 25 eV hits GaN(0001), with three Cl for every four top Ga atoms, along the normal, as an ion from a plasma would", "aimed_at": "point 1 of an evenly scattered sequence", "series": "Other records change one of the energy, the projectile, the angle, the aim and the surface.", "method": "Born–Oppenheimer dynamics on r²SCAN forces from plane-wave PAW DFT in VASP, at a cutoff of 400 eV, with the PAW files N_GW_new, Ga_d_GW, H_GW, Cl_h and Ar_GW, the Γ point, Gaussian smearing of 0.08 eV and no dipole correction. Our script moved the atoms by velocity Verlet, with a varying time step. The slab was relaxed in r²SCAN, to forces of 0.03 eV/Å, and starts at rest, with no thermal or zero-point motion. The Ar arrives as a neutral atom with 25 eV far from the surface, and stands for an ion that has been neutralised on its way in. The atoms at the slab's back are on weak springs, with friction and a mass of at least 16 daltons, so that they take up the shock as a deep solid would. Atoms over 4.1 Å to the side of the first contact have a weaker friction, which takes up what would have spread sideways, unless the projectile has touched them or they're off their sites. Spin-polarised states are tried as atoms come loose. They're also tried every 70 steps while a bond is broken. If a trial's state is lower, and the atom or group that gains the moment is loose, that gets the difference back as motion, having been pulled back by too high a state. Otherwise the difference is lost. Whatever comes clear of the slab is taken out of the cell, and its energy is corrected for the rest of its way by calculating it and the slab apart. The run ends 60 fs after the last atom had 1 eV or was on its way out, or at a limit of time or steps. It goes on for up to 510 fs after the hardest collision while a halogen, or a projectile heavier than He, is driven in and most of the energy is potential, since it may then rebound. If a bond has changed, an atom other than H is over 2 Å from its place, or the slab has gained or lost an atom, it's then relaxed with its back held, which is a sudden quench.", "surface": "The slab was cut from the bulk crystal, with 4 bilayers, and H on three in four of the back's N atoms, which fills its bands. The lowest 2 bilayers and those H are held. The best arrangements from annealing with the learned potential PET-MAD-S were at most 0.01 eV lower in DFT. The slab is undoped, so the field of the crystal's spontaneous polarisation isn't screened by carriers. In the pattern that was calculated for this cell, two Cl in three lean into uneven bridges. For this impact it was thickened by 5.1 Å of its crystal. The cell is Ga₇₂Cl₉N₇₂H₉, over 105 Å², and 16.7 Å thick. Here only 33 atoms count as its back, and the rest are free.", "known_errors": "This is one trajectory, and no yield or mean. The first collision changes smoothly with the aim and the energy, but what leaves and what damage stays can change wholly with a shift of a few tenths of an Å, as a real surface's vibrations would bring. The surface is undamaged, where one under a plasma is soon disordered. The electrons stay in their ground state, so an ion's neutralisation energy and any heating of the electrons are left out. Along the part of its path that lies no more than 1 Å outside the slab, Lindhard and Scharff's formula puts the projectile's loss to them at 1.7 eV (7% of its energy), which is only a rough guide for so slow an atom, and ignores the slab's gap, which should lessen it. The usual cells' sizes and frictions were tested with the learned potential NEP89 and a ZBL repulsion, on 780 impacts of Ar at 25 to 75 eV on 13 surfaces, against cells of about 800 to 1,500 atoms, which for the amorphous ones were wider but no deeper. The projectile's fate was the same in 97%, and the energy that it kept differed by a mean 0.4% of the impact's. Where either cell lost an atom off its top, both lost as many in about 70%. The counts of broken bonds differed by 28% of their mean. This sort of impact hasn't been checked against measurements.", "depths": "Depths count down from the host's top, which is the highest atom of its own elements in the slab at rest, outside any loose molecule, and are negative above that. Bonds are judged by distance.", "first_atoms_near_the_line_of_flight_in_r²SCAN": [{"atom": "Cl", "depth_Å": -1.84, "off_the_line_by_Å": 1.42, "bonded_to": "2 Ga", "its_shortest_bond_Å": 2.31, "Bader_charge_e": -0.6}, {"atom": "Ga", "depth_Å": 0.09, "off_the_line_by_Å": 0.16, "bonded_to": "1 Cl and 3 N", "its_shortest_bond_Å": 1.94, "Bader_charge_e": 1.62}, {"atom": "N", "depth_Å": 0.66, "off_the_line_by_Å": 1.7, "bonded_to": "4 Ga", "its_shortest_bond_Å": 1.94, "Bader_charge_e": -1.56}, {"atom": "N", "depth_Å": 0.73, "off_the_line_by_Å": 1.89, "bonded_to": "4 Ga", "its_shortest_bond_Å": 1.94, "Bader_charge_e": -1.57}], "outcome_in_r²SCAN": "The Ar is reflected, and keeps 3.51 eV (14.0% of its energy). Nothing else leaves within 458 fs. Once relaxed, atoms of the slab that have moved by over 1 Å: 9 Cl (the deepest began 1.8 Å above the host's top). The furthest move is 2.29 Å. Bonds between its remaining atoms that are broken: 9 Ga–Cl. New ones: 7 Ga–Cl (2.19 to 2.39 Å). That is only a rearrangement, within 0.2 eV of the untouched slab's energy.", "the_trajectory_in_r²SCAN": {"fs": 458, "steps": 180, "the_projectile's_greatest_depth_Å": -1.02, "its_closest_approaches_Å": {"Cl": 1.91, "Ga": 1.78, "N": 2.08}, "what_came_clear": [{"what": "Ar", "through": "the top", "clear_after_fs": 197, "kinetic_energy_far_away_eV": 3.51, "degrees_from_the_normal": 12, "turned_by_degrees": 168, "cost_of_the_rest_of_its_way_when_taken_out_eV": 0.02}], "greatest_kinetic_energy_of_one_of_the_slab's_atoms_eV": {"N": {"in_the_trajectory": 0.94, "from_a_head-on_collision_of_two_free_atoms": 19.22}, "Ga": {"in_the_trajectory": 3.11, "from_a_head-on_collision_of_two_free_atoms": 23.16}, "Cl": {"in_the_trajectory": 6.17, "from_a_head-on_collision_of_two_free_atoms": 24.91}}, "where_the_energy_is_at_the_end_eV": {"the_motion_of_all_that_left": 3.51, "the_motion_of_all_that_stayed": 6.52, "potential_energy": 8.82, "taken_up_by_friction": 6.54, "lost_by_the_total's_error": -0.39}, "some_steps": {"columns": ["fs", "the projectile's depth, Å", "its kinetic energy, eV", "its nearest atom, Å", "the slab's kinetic energy, eV", "the potential energy, eV"], "rows": [[1.2, -5.22, 25.03, "Cl 3.67", 0.0, -0.02], [7.1, -4.57, 24.96, "Cl 3.08", 0.0, 0.07], [13.0, -3.92, 24.2, "Cl 2.53", 0.01, 0.83], [19.2, -3.28, 20.93, "Cl 2.08", 0.27, 3.86], [26.1, -2.65, 15.28, "Cl 1.92", 2.57, 7.24], [34.0, -2.05, 12.52, "Ga 2.22", 6.51, 6.02], [42.8, -1.49, 8.81, "Ga 1.84", 6.63, 9.63], [49.3, -1.19, 4.78, "Ga 1.80", 9.13, 11.16], [81.9, -1.36, 1.9, "N 2.43", 9.27, 13.68], [118.4, -2.67, 3.12, "Cl 3.03", 7.17, 14.04], [152.1, -3.97, 3.4, "Cl 3.13", 9.68, 10.69], [185.8, -5.32, 3.53, "Cl 3.71", 11.04, 8.43], [227.9, null, null, null, 9.39, 9.18], [438.4, null, null, null, 8.48, 7.19]]}}, "the_hardest_collision": {"about": "The step with the greatest force on the projectile, before anything had left. Its potential energy counts from the slab at rest and the projectile far away, and is a single point in each method on r²SCAN's structures.", "fs": 49.3, "depth_Å": -1.19, "nearest_atom": "Ga", "distance_Å": 1.8, "r²SCAN_force_eV_per_Å": 16.0, "the_projectile's_kinetic_energy_eV": 4.78, "potential_energy_eV": {"r²SCAN": 11.16, "r²SCAN+rVV10": 10.9, "PBEsol": 10.22, "RPBE": 12.22}, "the_methods'_spread": "2.00 eV, which is 8% of the impact's energy"}, "afterwards": {"about": "The slab was relaxed in r²SCAN to forces of 0.07 eV/Å, which can leave a few tenths of an eV of strain. The lasting energy is that of this slab, and of each atom or group that was taken out, relaxed and at rest, over the untouched slab's and the free projectile's. The other methods' are single points on r²SCAN's structures.", "lasting_energy_eV (negative is downhill)": {"r²SCAN": 0.08, "r²SCAN+rVV10": 0.1, "PBEsol": 0.19, "RPBE": 0.02}, "methods_on_its_sign": "too near zero to tell", "starting_places_with_no_like_atom_within_1_Å": "9 Cl", "the_furthest_moves_of_over_1_Å": ["Cl from 0.47 -1.34 1.84 to 2.53 -2.30 2.08", "Cl from 0.51 4.93 1.80 to 2.50 4.07 2.08", "Cl from 2.62 -4.45 2.10 to 4.19 -5.82 1.81", "Cl from 1.55 1.83 1.84 to 0.35 0.53 2.03", "Cl from 5.38 2.72 2.10 to 6.11 4.11 1.89", "Cl from -4.04 -1.34 1.80 to -4.96 -2.41 1.95", "Cl from 3.76 -0.70 1.84 to 4.04 0.65 1.83", "Cl from -1.69 -3.80 1.80 to -1.42 -2.56 1.81", "Cl from -2.21 1.53 2.10 to -3.32 1.04 2.04"]}, "starting_structure": {"about": "36 atoms at and beneath the first contact, relaxed in r²SCAN. All places are in Cartesian Å, with x and y from the aim, and z from the host's top. The line of flight crosses x = y = 0 at z = 4.09.", "cell": [[-5.503, 9.531, 0.0], [-11.006, 0.0, 0.0], [0.0, 0.0, 30.7]], "r²SCAN_gap_on_these_k-points_eV": 2.55, "atoms": ["Cl -2.21 1.53 2.10", "Cl 0.47 -1.34 1.84", "Cl 1.55 1.83 1.84", "Cl 3.76 -0.70 1.84", "Cl -1.69 -3.80 1.80", "Cl -4.04 -1.34 1.80", "Ga 0.18 3.14 0.00", "Ga 0.02 -3.19 0.00", "Ga -2.62 1.54 -0.04", "Ga 2.87 -1.62 -0.08", "Ga 0.11 -0.12 -0.09", "Ga 2.78 1.53 -0.09", "Ga -2.77 -1.63 -0.12", "N -0.75 1.53 -0.66", "N 1.88 -3.18 -0.66", "N 4.64 1.45 -0.66", "N -3.58 3.11 -0.68", "N -0.93 -1.65 -0.73", "N 1.99 3.20 -0.74", "N -3.61 0.01 -0.75", "N -0.88 4.63 -0.75", "N 1.92 -0.07 -0.77", "N -3.58 -3.25 -0.79", "Ga -0.81 1.53 -2.64", "Ga 1.92 -3.23 -2.64", "Ga -3.59 -0.04 -2.68", "Ga -0.86 -1.65 -2.69", "Ga 1.94 3.14 -2.69", "Ga 1.93 -0.06 -2.71", "N -2.64 1.54 -3.31", "N 0.08 -0.07 -3.32", "N 0.10 3.11 -3.33", "N 0.09 -3.23 -3.32", "N 2.84 1.54 -3.33", "N 2.85 -1.66 -3.33", "N -2.68 -1.63 -3.35"]}, "run_times": ["r²SCAN relaxation in VASP (162 atoms): 3,050 s on 32 vCPUs (AMD EPYC).", "single points of a free atom or molecule in VASP, in several spin states (r²SCAN) (1 atoms): 32 s on 16 vCPUs (AMD EPYC).", "a leg of a r²SCAN trajectory in VASP, 3 runs (163 atoms): 6,228 to 7,881 s each on 32 vCPUs (AMD EPYC, Intel Xeon).", "r²SCAN relaxation in VASP, after an impact (162 atoms): 3,457 s on 32 vCPUs (Intel Xeon).", "single points in VASP (r²SCAN, r²SCAN+rVV10, PBEsol, RPBE), 3 runs (162 to 163 atoms): 408 to 665 s each on 32 vCPUs (AMD EPYC).", "single points of a free atom or molecule in VASP, in several spin states (r²SCAN, r²SCAN+rVV10, PBEsol, RPBE) (1 atoms): 54 s on 16 vCPUs (AMD EPYC).", "r²SCAN single point in VASP, with Bader's charges by critic2 (162 atoms): 350 s on 32 vCPUs (AMD EPYC)."]}